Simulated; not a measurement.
{"subject": "Segregation of O to the Σ19 (331)[1-10] symmetric tilt boundary of Cu (fcc)", "series": ["Guests at the Σ19 (331)[1-10] symmetric tilt boundary of Cu (fcc), in which the guest changes", "O at the grain boundaries of Cu (fcc), in which the boundary changes", "O at the Σ19 (331)[1-10] symmetric tilt boundary of fcc metals, in which the host changes"], "method": "Plane-wave PAW r²SCAN, at a cutoff of 540 eV, with no spin–orbit coupling, zero-point energy or entropy. The periodic cell has 224 sites and one guest for every 1.11 nm² of the boundary, 10.1 Å from its images. Its size is fixed, and its second boundary, whose atoms are held, is 11.7 Å away. The learned potential PET-MAD proposed forms at the boundary from 66 starts. r²SCAN relaxed 6 of those forms, mostly the likeliest to be lowest. The perfect crystal, in a cell of 108 sites, was searched likewise. The starts had the guest both on sites and in holes, and an atom that it replaces goes to the perfect crystal. A guest beside a vacancy wasn't tried, and a large one may lie lower there. Relaxations ran to 0.015 eV/Å, looser than the program's default, on 4 k-points with a Gaussian smearing of 0.25 eV. Each energy is a single point on 24 k-points, at a smearing of 0.15 eV, with a search for lower electronic states, extrapolated to no smearing. In those the program solves a few k-points and interpolates to the rest, which isn't its default, and the search's trials take a coarser mesh. The other cells' meshes are about as dense. The other methods are such single points on r²SCAN's lowest structures, scaled to their own volume of Cu: PBEsol (510 eV, lengths × 0.9964) and RPBE (510 eV, lengths × 1.0269). Neighbours are an element's atoms up to 1.25 times as far as its nearest. A segregation energy is a form's energy less that of the guest's lowest form in the perfect crystal, so a negative one means that the boundary binds it. Whether the guest would dissolve or precipitate isn't tested.", "known_errors": "In our tests on 14 cases in metals, twice the area moved the lowest segregation energy by 0.04 eV on average (6% of the mean size, and at most 0.20 eV), and the change in the work of separation by 0.05 eV on average (5% of the mean size, and at most 0.39 eV). Harder searches on other potentials found a form over 0.05 eV lower, in the bulk or at the boundary, in none of 40 random cases, and on the faces in 1 of 40.", "lab_check": "This sort missed its lab check, of segregation energies in metals. Differences between guests' enthalpies in one metal were off by 0.43 eV, or 139% of their measured size. The median of three of our higher-energy boundaries stood for a polycrystal. Ours is the lowest site's energy at 0 K, while a measurement is made hot, and averages over many sites.", "clean_boundary": {"method": "r²SCAN", "crystal": "fcc", "sigma": 19, "disorientation_deg": 26.53, "energy_J_m2": 0.893, "excess_volume_A": 0.22, "work_of_separation_J_m2": 2.73, "roomiest_hole_radius_A": 2.01, "roomiest_hole_radius_in_the_bulk_A": 1.79, "repeat_in_coincidence_cells": 2, "found_by": "A search of 4,883 trials on interatomic potentials, ranked by the learned PET-MAD, varied the grains' slide, the boundary's number of atoms and its repeat, at the crystal's composition. r²SCAN relaxed the lowest candidates, and this is the lowest of those that ended soundly, or the simplest that ties with it. Another form lies within 3% of its energy."}, "in_the_perfect_crystal": [{"form": "interstitial", "r²SCAN": {"nearest_site_of_the_clean_cell_A": 1.79, "guest_to_neighbours_A": {"Cu": [1.96, 1.96, 1.96, 1.96, 1.97, 1.97]}, "guest_Voronoi_volume_A3": 7.6, "largest_move_of_the_host_A": 0.18, "guest_Bader_charge_e": -1.17}}, {"form": "in place of Cu", "r²SCAN": {"site_without_the_guest": {"neighbours": "12 Cu at a mean 2.53 Å", "Voronoi_volume_A3": 11.4}, "guest_off_that_site_A": 0.98, "guest_to_neighbours_A": {"Cu": [2.0, 2.0, 2.0, 2.01]}, "guest_Voronoi_volume_A3": 10.8, "largest_move_of_the_host_A": 0.07, "guest_Bader_charge_e": -1.06, "above_the_lowest_eV": 0.28}}], "at_the_boundary": [{"form": "interstitial, 0.3 Å from the plane", "such_places_per_nm2": 7.18, "r²SCAN": {"nearest_site_of_the_clean_cell_A": 1.89, "guest_to_neighbours_A": {"Cu": [2.01, 2.02, 2.05, 2.05, 2.07, 2.38]}, "guest_Voronoi_volume_A3": 9.2, "largest_move_of_the_host_A": 0.16, "guest_Bader_charge_e": -1.11, "segregation_energy_eV": -1.04}}, {"form": "interstitial, 0.2 Å from the plane", "such_places_per_nm2": 7.18, "r²SCAN": {"nearest_site_of_the_clean_cell_A": 1.69, "guest_to_neighbours_A": {"Cu": [1.92, 1.95, 2.01, 2.05, 2.05]}, "guest_Voronoi_volume_A3": 9.5, "largest_move_of_the_host_A": 0.26, "guest_Bader_charge_e": -1.1, "segregation_energy_eV": -0.91}}, {"form": "interstitial, 1.1 Å from the plane", "such_places_per_nm2": 7.18, "r²SCAN": {"nearest_site_of_the_clean_cell_A": 1.68, "guest_to_neighbours_A": {"Cu": [1.92, 1.92, 1.94, 1.94, 1.96]}, "guest_Voronoi_volume_A3": 9.0, "largest_move_of_the_host_A": 0.29, "guest_Bader_charge_e": -1.14, "segregation_energy_eV": -0.89}}, {"form": "interstitial, 0.6 Å from the plane", "such_places_per_nm2": 7.18, "r²SCAN": {"nearest_site_of_the_clean_cell_A": 1.72, "guest_to_neighbours_A": {"Cu": [1.97, 1.98, 1.98, 2.01, 2.01, 2.05]}, "guest_Voronoi_volume_A3": 8.2, "largest_move_of_the_host_A": 0.27, "guest_Bader_charge_e": -1.15, "segregation_energy_eV": -0.51}}, {"form": "off its site, 0.2 Å from the plane, with one Cu site left empty 2.0 Å away", "such_places_per_nm2": 7.18, "r²SCAN": {"site_without_the_guest": {"neighbours": "11 Cu at a mean 2.47 Å", "Voronoi_volume_A3": 11.2}, "guest_off_that_site_A": 2.03, "guest_to_neighbours_A": {"Cu": [2.04, 2.05, 2.08, 2.14, 2.16, 2.27, 2.29]}, "guest_Voronoi_volume_A3": 9.9, "largest_move_of_the_host_A": 0.09, "guest_Bader_charge_e": -1.12, "segregation_energy_eV": -0.5}}, {"form": "interstitial, 1.6 Å from the plane", "such_places_per_nm2": 7.18, "r²SCAN": {"nearest_site_of_the_clean_cell_A": 1.03, "guest_to_neighbours_A": {"Cu": [1.93, 1.93, 1.94, 2.07, 2.1]}, "guest_Voronoi_volume_A3": 9.1, "largest_move_of_the_host_A": 0.92, "guest_Bader_charge_e": -1.1, "segregation_energy_eV": -0.45}}], "lowest_form": {"segregation_energy_eV": {"r²SCAN": -1.04, "PBEsol": -1.11, "RPBE": -0.89}, "agreement": "The methods agree on the sign. In r²SCAN, PBEsol and RPBE the boundary binds the guest. They span 0.22 eV, or 20% of the largest."}, "cohesion": {"method": "The cell is parted at the weakest cut that was found for the clean boundary (others may be as weak) by 13 Å of vacuum, with a dipole correction, and relaxed. The change in the work of separation is the guest's energy on the faces less that in its lowest form at the boundary (Rice and Wang's measure), so a positive one strengthens it and a negative one embrittles it. This is ideal brittle parting, with no plasticity, and it matters only as far as the guest gathers there. r²SCAN relaxed 3 of the potential's forms on the faces.", "lab_check": "This sort passed its lab check, of the sign of a guest's effect on cohesion in metals. Most of those measurements are loose, and the size of the change is unchecked.", "with_the_guest_in_its_lowest_form_on_or_just_under_either_face": {"form": "added, 0.9 Å beyond the outermost plane of a face", "r²SCAN": {"guest_to_neighbours_A": {"Cu": [1.85, 1.85, 1.9]}, "largest_move_of_the_host_A": 0.19, "guest_Bader_charge_e": -1.03, "change_in_work_function_eV": 0.27, "segregation_energy_eV": -2.15}, "change_in_work_of_separation_eV_per_guest": {"r²SCAN": -1.11, "PBEsol": -1.18, "RPBE": -1.19}, "at_this_coverage": {"r²SCAN": {"J_m2": -0.16, "percent_of_the_clean_work": -5.8}}, "agreement": "The methods agree on the sign. In r²SCAN, PBEsol and RPBE it lowers the work of separation of the boundary. They span 0.08 eV, or 7% of the largest."}, "with_the_guest_left_where_that_cut_finds_it": "the same form"}, "structure": {"about": "The lowest form at the boundary, relaxed in r²SCAN, in Å, from the guest outwards. The boundary is normal to z.", "cell": [[10.113, 0.0, 0.0], [5.057, 11.021, 0.0], [0.0, 0.0, 23.415]], "atoms": "O 0.00 0.00 0.00; Cu -1.35 -1.46 0.31; Cu 1.36 -1.46 0.30; Cu -1.32 0.17 -1.56; Cu 1.32 0.17 -1.56; Cu 0.01 0.00 2.07; Cu 0.00 2.23 -0.83; Cu -1.29 1.97 1.26; Cu 1.30 1.97 1.26; Cu 0.00 -2.03 -2.18; Cu -2.54 -0.03 2.04; Cu 2.55 -0.03 2.04; Cu -2.53 2.23 -0.83; Cu 2.53 2.23 -0.83; Cu 0.01 -3.30 1.35; Cu 0.00 1.52 -3.24; Cu -1.26 -1.94 2.95; Cu 1.27 -1.94 2.95; Cu -2.53 -1.98 -2.08; Cu 2.54 -1.98 -2.08; Cu 1.26 -3.70 -0.68; Cu -1.26 -3.71 -0.68; Cu -3.81 -1.41 0.31; Cu -3.80 0.19 -1.47; Cu 3.80 0.19 -1.47; Cu 3.82 -1.40 0.31; Cu -1.26 1.52 3.64; Cu -1.26 -0.57 -3.90; Cu 1.27 -0.57 -3.90; Cu 1.27 1.52 3.64; Cu 1.26 4.16 0.20; Cu -1.26 4.16 0.19; Cu -2.53 1.52 -3.23; Cu -2.53 -3.31 1.35; Cu 2.54 1.52 -3.23; Cu 2.54 -3.30 1.35; Cu -3.79 1.88 1.20; Cu 3.81 1.88 1.20; Cu 0.01 3.61 2.64; Cu -1.26 3.54 -2.46; Cu 1.26 3.54 -2.46; Cu 0.01 -0.49 4.53; Cu -2.54 3.60 2.63; Cu 2.55 3.60 2.63; Cu -3.79 -1.94 2.96; Cu 3.80 -1.94 2.96; Cu -2.52 -0.49 4.54; Cu 2.54 -0.49 4.54; Cu -1.27 -4.04 -3.11; Cu 1.27 -4.04 -3.11; Cu -3.79 -3.69 -0.67; Cu 0.00 -2.59 -4.70; Cu -5.05 -0.04 2.02; Cu -3.79 -0.57 -3.86; Cu 3.80 -0.57 -3.86; Cu 0.01 -3.96 3.74; Cu -3.79 1.52 3.62; Cu 3.80 1.52 3.62; Cu 5.06 2.23 -0.84; Cu 3.79 4.14 0.21; Cu 0.00 5.44 -1.54; Cu 0.00 0.93 -5.61; Cu 3.79 3.54 -2.47; Cu -5.05 -1.96 -2.06; Cu -1.26 -5.31 2.01; Cu 1.27 -5.31 2.01; Cu -1.26 2.98 -4.90; Cu 1.27 2.98 -4.89; Cu -2.53 -2.58 -4.68; Cu 2.53 -2.58 -4.68; Cu 0.01 2.96 5.21; Cu -2.52 -3.96 3.75; Cu 2.54 -3.96 3.75; Cu -1.26 -2.50 5.40; Cu 1.27 -2.50 5.40; Cu -2.52 5.43 -1.54; Cu 2.53 5.43 -1.53; Cu 5.06 1.52 -3.23; Cu -5.05 -3.31 1.36; Cu -2.53 0.93 -5.61; Cu 2.53 0.93 -5.61; Cu -1.26 0.94 6.12; Cu 1.27 0.94 6.12; Cu -3.79 -4.02 -3.10; Cu 0.00 5.00 -4.04; Cu -2.52 2.96 5.20; Cu 2.54 2.96 5.20; Cu -1.26 -1.13 -6.33; Cu 1.27 -1.13 -6.33; Cu 5.06 3.59 2.60; Cu -1.26 4.98 4.41; Cu 1.27 4.98 4.41; Cu -5.05 -0.49 4.53; Cu -3.78 -5.31 2.01; Cu 3.79 2.98 -4.89; Cu -2.52 4.99 -4.04; Cu 2.53 4.99 -4.04; Cu -3.79 -2.50 5.40; Cu 3.80 -2.50 5.40; Cu 0.01 -1.06 7.04; Cu -3.79 0.94 6.11; Cu 3.80 0.94 6.11; Cu -5.05 -2.58 -4.67; Cu -6.32 -3.69 -0.67; Cu -1.26 -4.59 -5.61; Cu 1.27 -4.59 -5.61; Cu -5.05 -3.96 3.75; Cu -3.79 -1.13 -6.31; Cu 3.80 -1.13 -6.31; Cu -2.52 -1.06 7.05; Cu 6.32 4.14 0.21; Cu 2.53 -1.06 7.05; Cu 5.06 5.42 -1.53; Cu 5.06 0.92 -5.59; Cu 0.01 -4.55 6.12; Cu 3.80 4.98 4.40; Cu 6.32 3.54 -2.47; Cu 5.06 2.96 5.19; Cu -1.26 2.42 -7.34; Cu 1.27 2.42 -7.34; Cu 0.00 -3.15 -7.18; Cu 0.00 4.43 -6.54; Cu 0.00 0.34 -7.98; Cu -2.52 -4.55 6.12; Cu 2.53 -4.55 6.12; Cu 0.01 2.37 7.69; Cu -6.31 -4.02 -3.10; Cu -3.79 -4.59 -5.61; Cu 5.06 4.99 -4.05; Cu -1.26 4.40 6.84; Cu 1.27 4.40 6.84; Cu -2.53 -3.15 -7.18; Cu 2.53 -3.15 -7.18; Cu -2.52 4.43 -6.54; Cu 2.53 4.43 -6.54; Cu -2.52 0.34 -7.97; Cu 2.53 0.34 -7.97; Cu -2.52 2.37 7.69; Cu 2.53 2.37 7.69; Cu -6.32 -5.31 2.01; Cu -1.26 -3.07 7.85; Cu 1.27 -3.07 7.85; Cu 6.33 2.98 -4.90; Cu -3.79 2.42 -7.34; Cu 3.80 2.42 -7.34; Cu -1.26 0.38 8.63; Cu 1.27 0.38 8.63; Cu -5.05 -1.06 7.04; Cu 3.80 4.40 6.83; Cu 1.27 -1.69 -8.74; Cu -1.26 -1.69 -8.74; Cu -5.05 -4.55 6.12; Cu 6.32 4.98 4.40; Cu -3.79 -3.07 7.85; Cu -5.05 -3.15 -7.17; Cu 5.06 4.43 -6.54; Cu -3.79 0.38 8.63; Cu 3.80 0.38 8.63; Cu 5.06 0.34 -7.97; Cu 5.06 2.37 7.68; Cu -6.32 -4.59 -5.61; Cu -3.79 -1.68 -8.74; Cu 3.80 -1.68 -8.74; Cu -1.26 -5.14 -8.12; Cu 1.27 -5.15 -8.12; Cu 0.01 -1.69 9.65; Cu 0.00 3.82 -9.14; Cu 0.00 -5.16 8.49; Cu -1.26 1.67 -9.72; Cu 1.27 1.67 -9.72; Cu -1.26 3.83 9.25; Cu 1.27 3.83 9.25; Cu -2.52 -1.69 9.65; Cu 2.53 -1.69 9.65; Cu -2.52 3.81 -9.14; Cu 2.53 3.81 -9.14; Cu -2.52 -5.16 8.49; Cu 2.53 -5.16 8.49; Cu 6.32 4.40 6.83; Cu 0.01 -3.56 -9.69; Cu -3.79 -5.14 -8.12; Cu 0.01 -0.36 -10.35; Cu 0.01 1.95 10.20; Cu -6.32 -3.07 7.85; Cu -3.79 1.67 -9.72; Cu 3.80 1.67 -9.72; Cu -2.52 -3.56 -9.69; Cu 2.53 -3.56 -9.69; Cu -2.52 -0.36 -10.35; Cu 2.53 -0.36 -10.35; Cu -2.52 1.95 10.20; Cu 2.53 1.95 10.20; Cu 3.80 3.83 9.25; Cu -1.26 -3.84 10.23; Cu 1.27 -3.84 10.23; Cu -5.05 -1.69 9.65; Cu -1.26 0.04 11.04; Cu 1.27 0.04 11.04; Cu 5.06 3.81 -9.15; Cu -5.05 -5.16 8.49; Cu -5.05 -3.56 -9.69; Cu -6.32 -5.14 -8.11; Cu -5.05 -0.36 -10.35; Cu 5.06 1.95 10.20; Cu -3.79 -3.84 10.23; Cu -3.79 0.04 11.04; Cu 3.80 0.04 11.04; Cu -1.26 -2.24 -11.41; Cu 1.27 -2.24 -11.41; Cu 6.32 3.83 9.25; Cu -1.26 -5.47 -10.53; Cu 1.27 -5.47 -10.53; Cu -1.26 3.27 -11.49; Cu 1.27 3.27 -11.49; Cu 0.01 5.15 10.86; Cu -3.79 -2.24 -11.41; Cu 3.80 -2.24 -11.41; Cu -2.52 5.15 10.86; Cu 2.53 5.15 10.86; Cu -3.79 -5.47 -10.53; Cu 3.80 3.27 -11.49; Cu -6.32 -3.84 10.23; Cu 5.06 5.15 10.86; Cu -6.32 -5.47 -10.53; Cu 6.33 3.27 -11.49"}, "run_times": ["relaxations with the learned potential PET-MAD, which propose the guest's sites, 4 runs (108 to 224 atoms): 90 to 622 s each on 16 vCPUs (AMD EPYC, Intel Xeon).", "r²SCAN relaxation, 4 runs (108 to 109 atoms): 102 to 119 s each on 8 vCPUs (AMD EPYC).", "r²SCAN single point, with a search for lower electronic states, in the DFT code, 3 runs (108 to 109 atoms): 39 to 44 s each on one H200.", "PBEsol stresses of the perfect crystal, for its lattice, in the DFT code (1 atoms): 4 s on 16 vCPUs (AMD EPYC).", "PBEsol single point, with a search for lower electronic states, in the DFT code, 2 runs (108 to 109 atoms): 24 to 27 s each on one H200.", "RPBE stresses of the perfect crystal, for its lattice, in the DFT code (1 atoms): 5 s on 16 vCPUs (AMD EPYC).", "RPBE single point, with a search for lower electronic states, in the DFT code, 2 runs (108 to 109 atoms): 30 s each on one H200.", "r²SCAN relaxation, 9 runs (224 to 225 atoms): 292 to 1,256 s each on 16 vCPUs (AMD EPYC, Intel Xeon).", "r²SCAN single point, with a search for lower electronic states, in the DFT code, 7 runs (224 to 225 atoms): 1,011 to 1,608 s each on 32 vCPUs (AMD EPYC, Intel Xeon).", "PBEsol single point, with a search for lower electronic states, in the DFT code, 2 runs (224 to 225 atoms): 635 to 1,855 s each on 32 vCPUs (Intel Xeon).", "RPBE single point, with a search for lower electronic states, in the DFT code, 2 runs (224 to 225 atoms): 1,178 to 2,140 s each on 32 vCPUs (Intel Xeon).", "r²SCAN relaxation (224 atoms): 2,006 s on 32 vCPUs (AMD EPYC 9755).", "r²SCAN relaxation, 4 runs (224 to 225 atoms): 20 to 25 s each on one H100.", "r²SCAN single point, with a search for lower electronic states, in the DFT code, 2 runs (224 to 225 atoms): 110 to 119 s each on one H100.", "PBEsol single point, with a search for lower electronic states, in the DFT code, 2 runs (224 to 225 atoms): 63 to 67 s each on one H100.", "RPBE single point, with a search for lower electronic states, in the DFT code, 2 runs (224 to 225 atoms): 72 to 76 s each on one H100."]}